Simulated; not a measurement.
{"formula": "Ag2CdO4", "space_group": "I4_1/a", "property": "a calculation that gave no result", "of": {"calculation": "the study of a defect in DD-RSH-CAM", "settings": {"put": "Eu", "on": "Cd"}}, "method": {"name": "the study of a defect in DD-RSH-CAM, for the crystal as relaxed in r²SCAN", "program": "VASP 6.6.1"}, "notes": ["The remaining notes are on the crystal's structure and ground state.", "The gap of an oxide of Zn, Cd, In or tetravalent Sn in r²SCAN is often half the real one."], "structure": {"origin_choice": 2, "cell": {"a": 5.874, "c": 10.033}, "sites": [["Ag", "8c", 0, 0, 0], ["Cd", "4b", 0, 0.25, 0.625], ["O", "16f", 0.1541, 0.0503, 0.8245]], "relaxed_in": "r²SCAN", "starting_structure": "a guess, made by putting other elements into another crystal's structure, and relaxing or resizing it with learned potentials"}, "ground_state": {"method": "r²SCAN", "program": "our DFT code", "energy_above_hull_meV_per_atom": 0, "magnetic_order": "none"}, "notes_on_the_results": {"notes": ["Not enough of the hybrid's runs finished soundly to give an energy."]}, "run_times": {"this_calculation": ["Our DFT code, r²SCAN DFPT permittivity and Born charges with their ground state (14 atoms, 128 k-points, further k-points of its own for the field's response): 15 s on 16 vCPUs (AMD EPYC).", "Our DFT code, RPA@r²SCAN dielectric matrix at one q-point with its ground state (14 atoms, 4 k-points, 722 empty bands, 150 eV screening cutoff): 14 s on 16 vCPUs (AMD EPYC).", "Our DFT code, DD-RSH-CAM single point (14 atoms, 5×5×5 k-mesh): 71 s on 16 vCPUs (AMD EPYC).", "Our DFT code, DD-RSH-CAM's screened stand-in single point with band energies (14 atoms, 5×5×5 k-mesh, bands at 2 k-points): 2.1 min on 16 vCPUs (AMD EPYC).", "Our DFT code, r²SCAN single point (14 atoms, 4×4×4 k-mesh): 5 s on 4 vCPUs (AMD EPYC).", "Our DFT code, HSE06 single point with band energies (14 atoms, 5×5×5 k-mesh, bands at 2 k-points): 81 s on 16 vCPUs (AMD EPYC).", "Our DFT code, r²SCAN single point with band energies (14 atoms, 5×5×5 k-mesh, bands at 4 k-points): 9 s on 4 vCPUs (AMD EPYC).", "Our DFT code, r²SCAN DFPT Γ-point phonons, permittivity and Born charges with their ground state (14 atoms, 128 k-points, further k-points of its own for the field's response): 59 s on 16 vCPUs (AMD EPYC).", "pydefect, finite-size charge corrections, 18 runs: 2 to 4 s each on 4 vCPUs, summing to 43 s."]}}